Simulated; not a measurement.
{"formula": "Fr2PtSe2", "space_group": "Immm", "property": "relaxed structure and formation energy", "method": {"name": "r²SCAN+rVV10", "program": "dft", "known_error": "On compounds with a large volume per atom in our tests, it missed measured formation enthalpies by 0.06 eV per atom and volumes by 1.7% on average."}, "notes": ["A learned potential took the relaxation's first steps, and DFT finished it. No distortion of lower symmetry was looked for, except any that an order of spins or orbitals brings, so the crystal may be unstable against one.", "The values with spin–orbit coupling rest on a further run, with no atom moved. All the others leave it out.", "The hull is built from a list of measured and predicted phases of these elements, in the same method. Most of those were relaxed by a learned potential and then loosely by DFT, which in a few left the potential's cell as it was.", "The formation energy is relative to bcc Fr (a calculated form, as the solid has never been made), fcc Pt and trigonal Se.", "Nearly all the compounds of Fr from which the hull is built are copies of like elements' compounds, so a missing competing phase is likelier than usual.", "Francium has no stable isotope, so this crystal is radioactive.", "The gap in r²SCAN+rVV10 is typically 20 to 30% too narrow, by our tests."], "values": {"formation_energy_eV_per_atom": -1.023, "energy_above_hull_meV_per_atom": 0, "band_gap_eV": 1.16, "gap_is_direct": false, "least_direct_gap_eV": 1.75, "density_g_per_cm3": 8.08, "volume_Å3_per_atom": 32.83, "magnetic_order": "none", "formation_energy_with_spin_orbit_eV_per_atom": -1.013, "band_gap_with_spin_orbit_eV": 1.14, "least_direct_gap_with_spin_orbit_eV": 1.7, "dimensions_of_bonding": 3, "is_polar": false, "nearest_neighbours_Å": {"Pt–Se": 2.5, "Fr–Se": 3.68}, "neighbours": {"Fr": "6 Se (2 at 3.68 and 4 at 3.69 Å)", "Pt": "4 Se at 2.50 Å [PtSe₄ square, angles 79 to 101°]", "Se": "2 Pt at 2.50 Å (101° apart) and 6 Fr (2 at 3.68 and 4 at 3.69 Å)"}, "shortest_distances_of_other_pairs_Å": {"Fr–Pt": 3.83, "Fr–Fr": 3.86, "Pt–Pt": 3.86}, "lowest_mixture_of_other_formulas": [{"formula": "Fr2Pt3Se4", "space_group": "Fmmm", "share_of_atoms": 0.6, "formation_energy_eV_per_atom": -0.79, "structure_is_by_analogy": true}, {"formula": "Fr2Se", "space_group": "Pnma", "share_of_atoms": 0.4, "formation_energy_eV_per_atom": -1.234, "structure_is_by_analogy": true}], "energy_above_that_mixture_meV_per_atom": -56}, "structure": {"cell": {"a": 3.856, "b": 7.837, "c": 10.865}, "sites": [["Fr", "4i", 0, 0, 0.3047], ["Pt", "2b", 0, 0.5, 0.5], ["Se", "4g", 0, 0.2041, 0]], "relaxed_in": "r²SCAN+rVV10", "before_relaxation": {"source": "a guess, made by putting other elements into another crystal's structure, with its cell estimated from like compounds, by learned potentials and a fit to DFT's volumes", "space_group": "Immm", "cell": {"a": 3.915, "b": 8.044, "c": 10.903}, "sites": [["Fr", "4i", 0, 0, 0.3063], ["Pt", "2b", 0, 0.5, 0.5], ["Se", "4g", 0, 0.2022, 0]]}}, "notes_on_the_results": {"notes": ["Through its 4 Se, Pt shares edges with 2 Pt. That count leaves out Fr.", "Another structure of this formula, one built by analogy with a form of Na₂PtSe₂, in space group Cmc2_1, lies 36 meV per atom above the crystal.", "The relaxed crystal is itself among the listed phases, one built by analogy with a form of Rb₂PtSe₂.", "No moments survive from a start with parallel spins.", "The band gap is indirect, from Γ to a point near k = (0.27, 0.49, 0.01). The least direct gap lies at the zone-boundary point k = (0.5, 0.5, 0.5). Here k is in the reciprocal axes of the conventional cell."]}, "run_times": {"relaxation_and_ground_state": ["The learned potential PET-MAD, first guess at the structure, which DFT may not use (5 atoms): 11 s on 4 vCPUs (AMD EPYC).", "r²SCAN+rVV10 single point, 3 runs (5 atoms): from 25 s (45 k-points) to 56 s (72 k-points, spin-polarised) on 4 vCPUs (Intel Xeon), summing to 2.0 min.", "r²SCAN+rVV10 relaxation (5 atoms, 72 k-points, 6 steps): 1.8 min on 4 vCPUs (Intel Xeon).", "r²SCAN+rVV10 single point with band energies, 3 runs (5 atoms, 72 k-points): from 28 s (bands at 37 k-points) to 37 s (bands at 84 k-points) on 4 vCPUs (Intel Xeon), summing to 98 s.", "r²SCAN+rVV10+SOC single point with band energies (5 atoms, 45 k-points, bands at 11 k-points): 81 s on 4 vCPUs (Intel Xeon).", "Together these used 28 vCPU-minutes."]}}